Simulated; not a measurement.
{"material": "P4/nmm BaHBr(001) on F-43m BP(100)", "family": "junctions of semiconductors and insulators", "design": {"substrate": "BP", "film": "BaHBr", "fit": 1}, "method": "One abrupt interface between two stoichiometric slabs in vacuum, at 0 K, with the film strained to the substrate. Indices are on the axes of each space group's standard setting. Each crystal was relaxed beforehand in r²SCAN+rVV10 in VASP. The learned potential PET-MAD ranked its faces and endings, and with D3 chose the arrangement, and but for magnetic metals and some other magnets set the film's thinning and inner displacements and each slab's far face, which DFT holds as they are. r²SCAN+rVV10 in our DFT code (PAW, 480 eV, dipole correction) relaxed up to 6 Å on each side of the interface, and the same atoms of each slab alone, for up to three pairs of endings. The values are those of the pair with the highest work of separation less the cost of its two cuts, which is the potential's less what the bare slabs gain in DFT. Band edges are those of the unstrained bulk crystals in HSE06, plus any spin–orbit shift from r²SCAN in VASP, lined up by the atoms' potentials in each slab's middle, and followed to the interface along any field there.", "check_against_measurements": {"summary": "The valence offsets were compared with published measurements on 103 pairs, whatever face was measured, and the conduction offsets on 40, many of them derived from measured gaps. They were 0.91 and 0.93 eV off (root mean square). Half of the valence offsets were within 0.38 eV, but 19 missed by over 1 eV, and the worst by 3.9 eV. Sorted afterwards, those with a face that is said to be made neutral by a partly filled plane, or with a warning of a field, did no better than predicting no change, and those with a gap of over 6 eV were about 1.2 eV off. The work and the dipole are unchecked. About a fifth of the library was added after this comparison: most of its magnets, ordered alloys and semimetals, every crystal of over 24 atoms, and those with Pr, Nd or a noble gas.", "properties": {"valence offset": {"bar": "missed, with a mean error in a change of 0.92 eV, against a bar of 0.35 and 1.76 for predicting no change", "least_change_taken_as_resolved": "0.95 eV"}, "conduction offset": {"bar": "missed, with a mean error in a change of 0.70 eV, against a bar of 0.35 and 1.42 for predicting no change", "least_change_taken_as_resolved": "0.95 eV"}}}, "known_limit": "Our DFT code often warns that a k-mesh, which is shifted off Γ, lacks the crystal's symmetry. For 107 bulk crystals with that warning, the HSE06 gaps were within 0.1 eV of VASP's. Its effect on the slabs is untested.", "warnings": ["Nothing tests how far the two crystals would react in time, or whether this interface could be grown. Other faces, endings or oxygen contents can give very different values."], "caution": "Some of these results are doubtful; see the notes after them.", "substrate": {"formula": "BP", "space_group": "F-43m", "lattice_lengths_A": [4.527, 4.527, 4.527], "face": "(100)", "cells_in_the_ending": 2, "outer_planes_before_relaxing": "P, B₂ at 1.1 Å, P₂ at 2.3 Å", "on_the_relaxed_bare_face": "each element's outermost atom lies at a depth of 0.0 Å for P and 1.4 Å for B", "hse06_gap_eV": 1.95, "r2scan_rvv10_gap_without_spin_orbit_coupling_eV": 1.38, "spin_orbit_coupling_included": false, "bare_ionisation_energy_eV": 6.15, "bare_electron_affinity_eV": 4.2}, "film": {"formula": "BaHBr", "space_group": "P4/nmm", "lattice_lengths_A": [4.518, 4.518, 7.338], "face": "(001)", "cells_in_the_ending": 1, "outer_planes_before_relaxing": "Br, Ba at 1.1 Å, H₂ at 2.5 Å", "on_the_relaxed_bare_face": "each element's outermost atom lies at a depth of 0.0 Å for Br, 1.2 Å for Ba and 2.6 Å for H", "note": "The lattice lengths are the unstrained crystal's, and the bare levels the strained film's.", "hse06_gap_eV": 4.08, "r2scan_rvv10_gap_without_spin_orbit_coupling_eV": 3.44, "spin_orbit_coupling_included": true, "bare_ionisation_energy_eV": 6.42, "bare_electron_affinity_eV": 2.34}, "fit": "1 cell of BaHBr(001) on 2 of BP(100), with [010] along [001], in 20.5 Å² and 58 atoms; the film is strained by +0.2% and +0.2% in the plane and +0.0% along its normal", "values": {"valence_offset_eV": -0.01, "conduction_offset_eV": 2.12, "work_of_separation_J_per_m2": 0.33, "shortest_distance_across_A": 3.48, "interface_dipole_eV": 0.25, "alignment": "between types I and II, as the two valence edges are nearly level"}, "standard_errors": {}, "definitions": {"valence_offset_eV": "The film's valence edge less the substrate's.", "conduction_offset_eV": "The film's conduction edge less the substrate's.", "work_of_separation_J_per_m2": "The energy to part the interface into two relaxed slabs, with the film still strained.", "shortest_distance_across_A": "The shortest distance between an atom of the substrate and one of the film.", "interface_dipole_eV": "How far joining raises the film's levels against the substrate's, from where a common vacuum level puts them."}, "search": ["the learned potential PET-MAD, with D3's dispersion, relaxed 32 placings of 2 pairs of endings, and has a work of separation of 0.48 J/m² for this one", "BP(100) is made neutral by a partly filled outer plane, and ends, before relaxing and in 2 cells of its face, in P, B₂ at 1.1 Å, P₂ at 2.3 Å", "BaHBr ends, before relaxing and in one cell of its face, in Br, Ba at 1.1 Å, H₂ at 2.5 Å"], "other_endings": ["in the same DFT with BP ending in B, P₂ at 1.1 Å, B₂ at 2.3 Å, which ranks 0.49 J/m² behind: valence offset −2.11 eV, conduction offset +0.02 eV, dipole −1.12 eV and work of separation 0.30 J/m², with a bare ionisation energy of 5.43 eV for BP and Br–B nearest across (its joined cell's furthest atom, of B, moved 0.56 Å; less sure, for states deep in a bare slab's gap)"], "bonding": "shortest distance across 3.48 Å (Ba–P, the film's atom first); contacts within 1.17 times their covalent radii and 0.7 Å of both atoms' shortest: Ba–P 4.9 per nm² at 3.48 Å", "structure": {"cell_A": [[3.201, 3.201, 0.0], [-3.201, 3.201, 0.0], [0.0, 0.0, 60.48]], "symbols": "P B B P P B B P P B B P P B B P P B B P P B B P P B B P P B B P P B B P P B B P Br Ba H H Ba Br Br Ba H H Ba Br Br Ba H H Ba Br", "substrate_atoms": 40, "positions_from_the_learned_potential_A": [[0.0, 4.79, 7.75], [-1.13, 4.8, 9.22], [1.13, 4.8, 9.23], [-1.6, 3.2, 10.2], [1.6, 3.2, 10.2], [0.0, 0.04, 11.36], [0.0, 3.16, 11.36], [0.0, 4.8, 12.47], [0.0, 1.6, 12.51], [-1.6, 4.8, 13.62], [-1.6, 1.6, 13.62], [-1.6, 3.2, 14.75], [1.6, 3.2, 14.75], [-3.2, 3.2, 15.88], [0.0, 3.2, 15.88], [-0.0, 4.8, 17.01], [0.0, 1.6, 17.01], [1.6, 1.6, 18.15], [-1.6, 1.6, 18.15], [-1.6, 3.2, 19.28], [1.6, 3.2, 19.28], [-3.2, 3.2, 20.41], [0.0, 3.2, 20.41], [0.0, 4.8, 21.54], [0.0, 1.6, 21.54], [-1.6, 4.8, 22.67], [-1.6, 1.6, 22.67], [-1.6, 3.2, 23.8], [1.6, 3.2, 23.8], [0.0, 0.01, 24.93], [-0.0, 3.2, 24.93], [-0.0, 4.8, 26.05], [-0.0, 1.6, 26.08], [-1.56, 4.8, 27.19], [1.56, 4.8, 27.2], [-1.6, 3.2, 28.35], [1.6, 3.2, 28.35], [-0.0, 0.42, 29.34], [-0.0, 2.78, 29.34], [-0.03, 1.6, 30.76], [-0.02, 1.61, 52.73], [-0.02, 4.81, 51.56], [-1.62, 3.21, 50.15], [1.58, 3.21, 50.15], [-0.02, 1.61, 48.73], [-0.02, 4.81, 47.65], [-0.02, 1.61, 45.36], [-0.02, 4.81, 44.26], [-1.62, 3.21, 42.84], [1.58, 3.21, 42.84], [-0.02, 1.61, 41.41], [-0.02, 4.81, 40.31], [-0.02, 1.61, 38.02], [-0.02, 4.81, 36.85], [-1.62, 3.21, 35.52], [1.58, 3.21, 35.52], [-0.02, 1.61, 34.05], [-0.02, 4.81, 33.07]], "relaxed_positions_A": [[0.0, 4.79, 7.75], [-1.13, 4.8, 9.22], [1.13, 4.8, 9.23], [-1.6, 3.2, 10.2], [1.6, 3.2, 10.2], [0.0, 0.04, 11.36], [0.0, 3.16, 11.36], [0.0, 4.8, 12.47], [0.0, 1.6, 12.51], [-1.6, 4.8, 13.62], [-1.6, 1.6, 13.62], [-1.6, 3.2, 14.75], [1.6, 3.2, 14.75], [-3.2, 3.2, 15.88], [0.0, 3.2, 15.88], [0.0, 4.8, 17.01], [0.0, 1.6, 17.01], [1.6, 1.6, 18.15], [-1.6, 1.6, 18.15], [-1.6, 3.2, 19.28], [1.6, 3.2, 19.28], [-3.2, 3.2, 20.41], [0.0, 3.2, 20.41], [0.0, 4.8, 21.54], [0.0, 1.6, 21.54], [-1.6, 4.8, 22.67], [-1.6, 1.6, 22.67], [-1.6, 3.2, 23.8], [1.6, 3.2, 23.8], [0.0, 0.01, 24.94], [0.0, 3.19, 24.94], [0.02, 4.8, 26.04], [0.0, 1.6, 26.1], [-1.54, 4.8, 27.17], [1.57, 4.8, 27.25], [-1.6, 3.26, 28.37], [1.6, 3.14, 28.37], [-0.01, 0.43, 29.38], [-0.01, 2.77, 29.38], [-0.47, 1.6, 30.74], [-0.81, 1.61, 52.81], [-0.82, 4.81, 51.64], [-2.42, 3.21, 50.23], [0.78, 3.21, 50.23], [-0.82, 1.61, 48.82], [-0.81, 4.81, 47.73], [-0.81, 1.61, 45.44], [-0.81, 4.81, 44.35], [-2.41, 3.21, 42.92], [0.79, 3.21, 42.92], [-0.81, 1.61, 41.49], [-0.81, 4.81, 40.4], [-0.81, 1.61, 38.11], [-0.82, 4.81, 37.02], [-2.43, 3.21, 35.61], [0.77, 3.21, 35.61], [-0.85, 1.61, 34.2], [-0.87, 4.81, 33.04]], "largest_force_eV_per_A": 0.032}, "notes_on_the_results": {"warnings": ["Alone, the slab of BP has states deep in its gap, as a face that isn't fully reconstructed does. Its bare levels, the dipole and the work may therefore be far from a real surface's, and so may the line-up where the crystals hardly bond.", "The joined cell has next to no gap in r²SCAN, so the offsets depend on how the states there are filled."]}, "run_times": ["structure search with the learned potential PET-MAD and D3 (58 atoms): 173 s on 16 vCPUs (AMD EPYC).", "r²SCAN+rVV10 potentials and edges of a bulk crystal in our DFT code, 2 runs (2 to 6 atoms): 4 to 6 s each on 16 vCPUs (AMD EPYC, Intel Xeon).", "HSE06 band edges of a bulk crystal in our DFT code, 2 runs (2 to 6 atoms): 5 to 7 s each on 16 vCPUs (AMD EPYC, Intel Xeon).", "r²SCAN+rVV10 relaxation of a slab in our DFT code, 5 runs (18 to 58 atoms): 17 to 336 s each on 16 vCPUs (AMD EPYC, Intel Xeon).", "r²SCAN+rVV10 single point of a slab in our DFT code, 5 runs (18 to 58 atoms): 10 to 46 s each on 16 vCPUs (AMD EPYC)."]}